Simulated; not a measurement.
{"material": "Pm-3m ScAl₃(100) on P4₂/nmc HfO₂(001)", "family": "metals on semiconductors and insulators", "design": {"substrate": "HfO2 P4_2/nmc", "film": "ScAl3", "fit": 1}, "method": "One abrupt interface between two stoichiometric slabs in vacuum, at 0 K, with the film strained to the substrate. Indices are on the axes of each space group's standard setting. Each crystal was relaxed beforehand in r²SCAN+rVV10 in VASP. The learned potential PET-MAD ranked its faces and endings, and with D3 chose the arrangement, and but for magnetic metals and some other magnets set the film's thinning and inner displacements and each slab's far face, which DFT holds as they are. r²SCAN+rVV10 in our DFT code (PAW, 480 eV, dipole correction) relaxed up to 6 Å on each side of the interface, and the same atoms of each slab alone, for up to three pairs of endings. The values are those of the pair with the highest work of separation less the cost of its two cuts, which is the potential's less what the bare slabs gain in DFT. Band edges are those of the unstrained bulk crystals in HSE06, plus any spin–orbit shift from r²SCAN in VASP, lined up by the atoms' potentials in each slab's middle, and followed to the interface along any field there.", "check_against_measurements": {"summary": "The barriers were compared with published measurements on 249 pairs, whatever face was measured and with a pair's two barriers related by its measured gap, and were 0.45 eV off for electrons and 0.53 for holes (root mean square), with the largest misses on wide gaps. Their differences between two substrates under one metal beat predicting none, though for electrons only narrowly without the gaps of over 5 eV, but those between two metals on one substrate didn't: they were 0.44 eV off against 0.38, though 70% of those measured at 0.2 eV or more had the right sign. The works were compared with those of 62 pairs, mostly from liquid drops on ceramics or glass and then raised by 28% (the median by which the solid metals' calculated surface energies exceed their liquids' measured surface tensions), and were 0.76 J/m² too high on average, most of all on nitrides, SiC and diamond, and their differences were worse than predicting none (1.04 against 0.54 J/m²). The dipole is unchecked. Where two metals' barriers were calculated to differ by 0.65 eV or more, the measured difference was typically a third of that, so a ranking of metals is the calculation's, and may not hold in real contacts. The 25 electron barriers that were calculated at 0.6 eV or less, with 1.5 eV or more for holes, were 0.5 eV too low on average. About a fifth of the library was added after this comparison: most of its magnets, ordered alloys and semimetals, every crystal of over 24 atoms, and those with Pr, Nd or a noble gas. Eleven electron barriers with those metals, seven of them Cr's, were then 0.77 eV off, or 0.43 without Cr on BN, which was 2.2 eV too low. Three more were stopped unfinished.", "properties": {"electron barrier": {"bar": "missed, with an error in a change of substrate of 0.63 eV, against a bar of 0.40 and 1.31 for predicting no change", "least_change_taken_as_resolved": "0.65 eV"}, "hole barrier": {"bar": "missed, with an error in a change of substrate of 0.80 eV, against a bar of 0.40 and 1.71 for predicting no change", "least_change_taken_as_resolved": "0.8 eV"}}, "failed": {"a barrier's change between two metals on one substrate": "an error of 0.44 eV, against a bar of 0.40 and 0.38 for predicting no change", "work of separation": "an error in a change of 1.04 J/m², against a bar of 0.45 and 0.54 for predicting no change"}}, "known_limit": "Against measurements of liquid metals on crystals with a gap, this method's works of separation did worse than predicting no change. They are those of ideal, clean faces, and can be many times the measured ones, above all on diamond, SiC and nitrides.", "warnings": ["Nothing tests how far the two crystals would react in time, or whether this interface could be grown. Other faces, endings or oxygen contents can give very different values."], "substrate": {"formula": "HfO2", "space_group": "P4_2/nmc", "lattice_lengths_A": [3.564, 3.564, 5.152], "face": "(001)", "cells_in_the_ending": 1, "outer_planes_before_relaxing": "O, Hf at 1.0 Å, O at 2.1 Å, O at 2.6 Å", "on_the_relaxed_bare_face": "each element's outermost atom lies at a depth of 0.0 Å for O and 0.9 Å for Hf", "hse06_gap_eV": 6.3, "r2scan_rvv10_gap_without_spin_orbit_coupling_eV": 5.16, "spin_orbit_coupling_included": true, "bare_ionisation_energy_eV": 9.08, "bare_electron_affinity_eV": 2.77}, "film": {"formula": "ScAl3", "space_group": "Pm-3m", "lattice_lengths_A": [4.079, 4.079, 4.079], "face": "(100)", "cells_in_the_ending": 1, "outer_planes_before_relaxing": "Al₂, ScAl at 2.0 Å", "on_the_relaxed_bare_face": "each element's outermost atom lies at a depth of 0.0 Å for Al and 2.1 Å for Sc", "note": "The lattice lengths are the unstrained crystal's, and the bare levels the strained film's.", "bare_work_function_eV": 4.31}, "fit": "4 cells of ScAl₃(100) on 5 of HfO₂(001), with [001] along [120], in 63.5 Å² and 153 atoms; the film is strained by −2.3% and −2.3% in the plane and +1.6% along its normal", "values": {"electron_barrier_eV": 1.4, "hole_barrier_eV": 4.91, "work_of_separation_J_per_m2": 1.41, "shortest_distance_across_A": 1.81, "interface_dipole_eV": 0.14}, "standard_errors": {"work_of_separation_J_per_m2": 0.03, "electron_barrier_eV": 0.14, "hole_barrier_eV": 0.14, "interface_dipole_eV": 0.21, "shortest_distance_across_A": 0.11}, "definitions": {"electron_barrier_eV": "The substrate's conduction edge less the Fermi level.", "hole_barrier_eV": "The Fermi level less the substrate's valence edge.", "work_of_separation_J_per_m2": "The energy to part the interface into two relaxed slabs, with the film still strained.", "shortest_distance_across_A": "The shortest distance between an atom of the substrate and one of the film.", "interface_dipole_eV": "How far joining raises the film's levels against the substrate's, from where a common vacuum level puts them.", "standard_errors": "Rough allowances for tied endings, a field in a slab, charge in r²SCAN's bands or a semimetal's gap on the k-mesh. They aren't statistical, and leave out the method's own error."}, "search": ["the learned potential PET-MAD, with D3's dispersion, relaxed 32 placings of 2 pairs of endings, and has a work of separation of 1.50 J/m² for this one", "HfO₂ ends, before relaxing and in one cell of its face, in O, Hf at 1.0 Å, O at 2.1 Å, O at 2.6 Å", "ScAl₃ ends, before relaxing and in one cell of its face, in Al₂, ScAl at 2.0 Å"], "other_endings": ["in the same DFT with ScAl₃ ending in ScAl, Al₂ at 2.0 Å, which ranks 0.03 J/m² behind: electron barrier 1.12 eV, hole barrier 5.18 eV, dipole −0.28 eV and work of separation 1.35 J/m², with a bare work function of 3.61 eV for ScAl₃ and Sc–O nearest across (its joined cell's furthest atom, of O, moved 1.74 Å; less sure, for a rearranged joined cell and the start of a reaction or of mixing)", "another pair of endings ties with the first, in this ranking or in the potential's alone, so its values could have come first"], "bonding": "shortest distance across 1.81 Å (Al–O, the film's atom first); contacts within 1.17 times their covalent radii and 0.7 Å of both atoms' shortest: Al–O 7.9 per nm² at 1.81–1.89 Å, Al–Hf 6.3 per nm² at 2.90–3.14 Å", "structure": {"cell_A": [[3.564, 7.128, 0.0], [-7.128, 3.564, 0.0], [0.0, 0.0, 43.2]], "symbols": "O Hf O O Hf O O Hf O O Hf O O Hf O O Hf O O Hf O O Hf O O Hf O O Hf O O Hf O O Hf O O Hf O O Hf O O Hf O O Hf O O Hf O O Hf O O Hf O O Hf O O Hf O O Hf O O Hf O O Hf O O Hf O O Hf O O Hf O O Hf O O Hf O O Hf O O Hf O O Hf O O Hf O O Hf O O Hf O Sc Al Al Al Sc Al Al Al Sc Al Al Al Sc Al Al Al Sc Al Al Al Sc Al Al Al Sc Al Al Al Sc Al Al Al Sc Al Al Al Sc Al Al Al Sc Al Al Al Sc Al Al Al", "substrate_atoms": 105, "positions_from_the_learned_potential_A": [[-1.81, 3.57, 6.77], [-1.8, 5.35, 7.72], [-3.59, 5.36, 8.65], [-1.8, 3.57, 9.38], [-3.59, 3.56, 10.36], [-3.57, 5.35, 11.35], [-1.78, 3.56, 11.95], [-1.78, 5.35, 12.97], [-3.56, 5.35, 14.0], [-1.78, 3.56, 14.5], [-3.56, 3.56, 15.54], [-3.56, 5.35, 16.58], [-1.78, 3.56, 17.08], [-1.78, 5.35, 18.12], [-3.57, 5.36, 19.19], [-1.77, 3.58, 19.68], [-3.54, 3.55, 20.69], [-3.43, 5.4, 21.75], [-1.57, 3.59, 22.28], [-1.7, 5.4, 23.11], [-3.35, 5.2, 24.29], [-1.81, 7.14, 6.77], [-1.8, 8.92, 7.72], [-3.59, 8.92, 8.65], [-1.8, 7.14, 9.38], [-3.59, 7.13, 10.36], [-3.57, 8.91, 11.35], [-1.78, 7.13, 11.95], [-1.78, 8.91, 12.97], [-3.56, 8.91, 14.0], [-1.78, 7.13, 14.5], [-3.56, 7.13, 15.54], [-3.56, 8.91, 16.58], [-1.78, 7.13, 17.08], [-1.78, 8.91, 18.12], [-3.56, 8.92, 19.21], [-1.79, 7.15, 19.76], [-3.61, 7.18, 20.67], [-3.4, 8.91, 21.82], [-1.47, 7.25, 22.46], [-1.82, 8.94, 23.51], [-3.7, 8.1, 24.23], [-5.37, 3.57, 6.77], [-5.37, 5.35, 7.72], [-0.02, 1.79, 8.65], [-5.37, 3.57, 9.38], [3.54, 7.13, 10.36], [-0.0, 1.78, 11.35], [-5.34, 3.56, 11.95], [-5.35, 5.35, 12.97], [0.0, 1.78, 14.0], [-5.35, 3.56, 14.5], [0.0, 0.0, 15.54], [0.0, 1.78, 16.58], [-5.35, 3.56, 17.08], [-5.35, 5.35, 18.12], [0.01, 1.8, 19.2], [-5.33, 3.56, 19.73], [-3.56, 10.65, 20.69], [0.17, 1.71, 21.76], [-5.1, 3.52, 22.43], [-5.2, 5.33, 23.28], [0.17, 2.44, 24.21], [1.76, 3.57, 6.77], [1.76, 5.35, 7.72], [-0.02, 5.36, 8.65], [1.76, 3.57, 9.38], [-0.02, 3.56, 10.36], [-0.0, 5.35, 11.35], [-5.34, 7.13, 11.95], [1.78, 5.35, 12.97], [-0.0, 5.35, 14.0], [1.78, 3.56, 14.5], [0.0, 3.56, 15.54], [-0.0, 5.35, 16.58], [1.78, 3.56, 17.08], [1.78, 5.35, 18.12], [-0.0, 5.37, 19.19], [1.78, 3.6, 19.66], [0.01, 3.54, 20.68], [0.13, 5.37, 21.74], [-5.28, 7.12, 22.26], [1.76, 5.32, 23.3], [-0.08, 5.39, 24.34], [1.76, 7.14, 6.77], [-1.8, 1.79, 7.72], [-0.02, 8.92, 8.65], [1.76, 7.14, 9.38], [-0.02, 7.13, 10.36], [-0.0, 8.91, 11.35], [1.78, 7.13, 11.95], [-1.78, 1.78, 12.97], [-3.56, 1.78, 14.0], [1.78, 7.13, 14.5], [0.0, 7.13, 15.54], [-3.56, 1.78, 16.58], [1.78, 7.13, 17.08], [-1.78, 1.78, 18.12], [-3.57, 1.79, 19.18], [1.8, 7.13, 19.71], [0.01, 7.17, 20.68], [-3.18, 1.79, 21.67], [2.0, 7.07, 22.38], [-1.59, 1.77, 23.2], [-3.28, 2.03, 24.27], [-5.09, 5.71, 36.42], [-2.42, 6.6, 36.43], [-4.2, 7.49, 34.37], [-3.31, 4.82, 34.37], [-5.09, 5.7, 32.29], [-2.41, 6.59, 32.28], [-4.2, 7.46, 30.22], [-3.31, 4.8, 30.19], [-5.11, 5.73, 28.09], [-2.43, 6.58, 28.16], [-4.14, 7.74, 26.02], [-3.32, 4.9, 26.09], [-3.31, 9.27, 36.42], [-4.2, 3.03, 36.43], [-5.98, 3.92, 34.37], [-1.52, 8.38, 34.37], [-3.31, 9.26, 32.29], [-4.2, 3.03, 32.28], [-5.99, 3.95, 30.22], [-1.51, 8.39, 30.25], [-3.33, 9.27, 28.29], [-4.23, 3.03, 28.13], [-5.9, 3.68, 26.01], [-1.55, 8.28, 26.35], [-1.53, 3.92, 36.42], [1.15, 4.82, 36.43], [-0.64, 5.71, 34.37], [0.26, 3.03, 34.37], [-1.53, 3.92, 32.29], [1.15, 4.81, 32.28], [-0.65, 5.68, 30.2], [0.26, 3.04, 30.19], [-1.52, 3.9, 28.05], [1.16, 4.83, 28.07], [-0.48, 5.75, 26.11], [0.18, 2.82, 25.99], [0.25, 7.49, 36.42], [-0.64, 1.25, 36.43], [-2.42, 2.14, 34.37], [2.04, 6.6, 34.37], [0.26, 7.48, 32.29], [-0.63, 1.25, 32.28], [-2.4, 2.16, 30.21], [2.03, 6.58, 30.26], [0.28, 7.48, 28.25], [-0.62, 1.23, 28.14], [-2.66, 2.09, 26.04], [2.13, 6.77, 26.1]], "relaxed_positions_A": [[-1.81, 3.57, 6.77], [-1.8, 5.35, 7.72], [-3.59, 5.36, 8.65], [-1.8, 3.57, 9.38], [-3.59, 3.56, 10.36], [-3.57, 5.35, 11.35], [-1.78, 3.56, 11.95], [-1.78, 5.35, 12.97], [-3.56, 5.35, 14.0], [-1.78, 3.56, 14.5], [-3.56, 3.56, 15.54], [-3.56, 5.35, 16.58], [-1.78, 3.56, 17.08], [-1.78, 5.35, 18.12], [-3.57, 5.36, 19.14], [-1.76, 3.58, 19.67], [-3.53, 3.56, 20.72], [-3.45, 5.39, 21.71], [-1.65, 3.58, 22.27], [-1.73, 5.4, 23.13], [-3.41, 5.14, 24.23], [-1.81, 7.14, 6.77], [-1.8, 8.92, 7.72], [-3.59, 8.92, 8.65], [-1.8, 7.14, 9.38], [-3.59, 7.13, 10.36], [-3.57, 8.91, 11.35], [-1.78, 7.13, 11.95], [-1.78, 8.91, 12.97], [-3.56, 8.91, 14.0], [-1.78, 7.13, 14.5], [-3.56, 7.13, 15.54], [-3.56, 8.91, 16.58], [-1.78, 7.13, 17.08], [-1.78, 8.91, 18.12], [-3.56, 8.92, 19.16], [-1.79, 7.15, 19.72], [-3.6, 7.17, 20.7], [-3.48, 8.92, 21.76], [-1.56, 7.23, 22.36], [-1.77, 8.94, 23.48], [-3.63, 8.11, 24.16], [-5.37, 3.57, 6.77], [-5.37, 5.35, 7.72], [-0.02, 1.79, 8.65], [-5.37, 3.57, 9.38], [3.54, 7.13, 10.36], [-0.0, 1.78, 11.35], [-5.34, 3.56, 11.95], [-5.35, 5.35, 12.97], [0.0, 1.78, 14.0], [-5.35, 3.56, 14.5], [0.0, 0.0, 15.54], [0.0, 1.78, 16.58], [-5.35, 3.56, 17.08], [-5.35, 5.35, 18.12], [0.01, 1.8, 19.15], [-5.33, 3.55, 19.71], [-3.55, 10.64, 20.7], [0.08, 1.71, 21.73], [-5.18, 3.53, 22.35], [-5.26, 5.29, 23.33], [0.09, 2.44, 24.17], [1.76, 3.57, 6.77], [1.76, 5.35, 7.72], [-0.02, 5.36, 8.65], [1.76, 3.57, 9.38], [-0.02, 3.56, 10.36], [-0.0, 5.35, 11.35], [-5.34, 7.13, 11.95], [1.78, 5.35, 12.97], [0.0, 5.35, 14.0], [1.78, 3.56, 14.5], [0.0, 3.56, 15.54], [0.0, 5.35, 16.58], [1.78, 3.56, 17.08], [1.78, 5.35, 18.12], [0.0, 5.38, 19.13], [1.78, 3.6, 19.67], [0.01, 3.53, 20.73], [0.07, 5.35, 21.69], [-5.32, 7.08, 22.27], [1.78, 5.3, 23.31], [-0.08, 5.36, 24.28], [1.76, 7.14, 6.77], [-1.8, 1.79, 7.72], [-0.02, 8.92, 8.65], [1.76, 7.14, 9.38], [-0.02, 7.13, 10.36], [-0.0, 8.91, 11.35], [1.78, 7.13, 11.95], [-1.78, 1.78, 12.97], [-3.56, 1.78, 14.0], [1.78, 7.13, 14.5], [0.0, 7.13, 15.54], [-3.56, 1.78, 16.58], [1.78, 7.13, 17.08], [-1.78, 1.78, 18.12], [-3.56, 1.78, 19.14], [1.81, 7.13, 19.69], [0.0, 7.16, 20.7], [-3.3, 1.79, 21.67], [1.88, 7.07, 22.36], [-1.64, 1.75, 23.22], [-3.34, 2.06, 24.26], [-5.11, 5.71, 36.39], [-2.44, 6.6, 36.4], [-4.22, 7.49, 34.35], [-3.33, 4.82, 34.35], [-5.11, 5.7, 32.26], [-2.43, 6.6, 32.25], [-4.21, 7.46, 30.19], [-3.34, 4.79, 30.16], [-5.12, 5.72, 28.01], [-2.44, 6.59, 28.15], [-4.23, 7.76, 25.9], [-3.31, 4.93, 26.03], [-3.33, 9.27, 36.39], [-4.22, 3.04, 36.4], [-6.0, 3.93, 34.35], [-1.54, 8.38, 34.35], [-3.33, 9.27, 32.26], [-4.22, 3.03, 32.25], [-6.01, 3.94, 30.19], [-1.54, 8.38, 30.23], [-3.34, 9.27, 28.21], [-4.24, 3.02, 28.07], [-5.93, 3.65, 25.93], [-1.59, 8.19, 26.27], [-1.55, 3.93, 36.39], [1.13, 4.82, 36.4], [-0.65, 5.71, 34.35], [0.24, 3.04, 34.35], [-1.54, 3.92, 32.26], [1.13, 4.81, 32.25], [-0.66, 5.69, 30.19], [0.24, 3.05, 30.15], [-1.53, 3.91, 27.98], [1.14, 4.84, 28.03], [-0.5, 5.76, 26.03], [0.2, 2.9, 25.91], [0.23, 7.49, 36.39], [-0.66, 1.26, 36.4], [-2.44, 2.15, 34.35], [2.02, 6.6, 34.35], [0.24, 7.49, 32.26], [-0.65, 1.25, 32.25], [-2.41, 2.15, 30.18], [2.02, 6.59, 30.23], [0.26, 7.47, 28.22], [-0.63, 1.23, 28.05], [-2.66, 2.05, 26.02], [2.1, 6.76, 26.04]], "largest_force_eV_per_A": 0.036}, "run_times": ["structure search with the learned potential PET-MAD and D3 (153 atoms): 325 s on 16 vCPUs (AMD EPYC).", "r²SCAN+rVV10 potentials and edges of a bulk crystal in our DFT code (6 atoms): 4 s on 16 vCPUs (AMD EPYC).", "HSE06 band edges of a bulk crystal in our DFT code (6 atoms): 7 s on 16 vCPUs (AMD EPYC).", "r²SCAN+rVV10 relaxation of a slab in our DFT code, 5 runs (48 to 153 atoms): 26 to 532 s each on 16 vCPUs (AMD EPYC, Intel Xeon).", "r²SCAN+rVV10 single point of a slab in our DFT code, 5 runs (48 to 153 atoms): 14 to 271 s each on 16 vCPUs (AMD EPYC)."]}